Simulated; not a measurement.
{"formula": "In2O(AsO4)", "space_group": "P-1", "property": "elastic stiffness", "method": {"name": "r²SCAN, from the stresses under strains of about 1% with the atoms relaxed, at 0 K", "program": "dft", "known_error": "In our tests of r²SCAN on semiconductors and insulators without moments, the bulk modulus was typically 6% from the measured one (167 crystals), and the shear modulus 4%, mostly too high (57)."}, "notes": ["The constants are the independent ones, in Voigt's notation, with x along a and y in the plane of a and b.", "The first three moduli are a polycrystal's, as Hill's means of Reuss's and Voigt's bounds, and they give the sound speeds and the Debye temperature. The hydrostatic bulk modulus is a single crystal's, in the limit of zero pressure. The minimum conductivity is Cahill's estimate of what vibrations alone would carry in the same solid fully disordered, at high temperature, and isn't the crystal's.", "An elastically stable crystal can still have unstable vibrations.", "The remaining notes are on the crystal's structure and ground state.", "The gap of an oxide of Zn, Cd, In or tetravalent Sn in r²SCAN is often half the real one."], "values": {"bulk_modulus_GPa": 90.9, "shear_modulus_GPa": 46.3, "young_modulus_GPa": 119, "poisson_ratio": 0.28, "elastically_stable": true, "elastic_constants_GPa": {"C11": 162, "C12": 60.0, "C13": 55.4, "C22": 199, "C23": 59.9, "C33": 135, "C44": 46.3, "C55": 53.0, "C66": 37.3, "C14": 8.1, "C15": -1.8, "C16": -6.6, "C24": 11.3, "C25": -1.0, "C26": 1.7, "C34": 15.6, "C35": -3.5, "C36": 7.0, "C45": 5.3, "C46": -5.9, "C56": 9.0}, "density_g_per_cm3": 6.01, "hydrostatic_bulk_modulus_GPa": 87.7, "bulk_modulus_bounds_GPa": [87.7, 94.1], "shear_modulus_bounds_GPa": [43.9, 48.7], "universal_anisotropy_index": 0.61, "bulk_over_shear_modulus": 1.96, "young_moduli_along_x_y_z_GPa": [130, 163, 101], "linear_compressibilities_along_x_y_z_per_TPa": [3.54, 2.58, 5.27], "longitudinal_sound_speed_km_per_s": 5.04, "transverse_sound_speed_km_per_s": 2.78, "mean_sound_speed_km_per_s": 3.09, "debye_temperature_K": 389, "minimum_lattice_thermal_conductivity_W_per_m_K": 1.1}, "structure": {"cell": {"a": 5.326, "b": 6.494, "c": 6.962, "alpha": 107.34, "beta": 109.08, "gamma": 95.24}, "sites": [["In", "2i", 0.0642, 0.2852, 0.0115], ["In", "2i", 0.3373, 0.8735, 0.7398], ["As", "2i", 0.3359, 0.3201, 0.6011], ["O", "2i", 0.0846, 0.3081, 0.3714], ["O", "2i", 0.1981, 0.1679, 0.7168], ["O", "2i", 0.2557, 0.9842, 0.038], ["O", "2i", 0.3954, 0.7726, 0.4395], ["O", "2i", 0.4597, 0.5787, 0.7874]], "relaxed_in": "r²SCAN", "starting_structure": "a guess, made by putting other elements into another crystal's structure, and relaxing or resizing it with learned potentials"}, "ground_state": {"method": "r²SCAN", "program": "dft", "energy_above_hull_meV_per_atom": 62, "magnetic_order": "none"}, "run_times": {"this_property": ["r²SCAN relaxation in a fixed cell for the elastic constants, 13 runs (16 atoms, 96 k-points): from 8 s (3 steps) to 41 s (6 steps) on 16 vCPUs, summing to 4.4 min."]}}